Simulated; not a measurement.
{"formula": "Y3RhIn5", "space_group": "P-62m", "property": "Bader charges", "method": {"name": "r²SCAN, with Bader's analysis of the density", "program": "our DFT code", "known_error": "In our tests on over 100 crystals, our DFT code's and VASP's mean charges of an element differed by 0.01 e in the median, and by about 0.3 e at most, in perchlorates, where our DFT code's match a calculation with all the electrons."}, "notes": ["Sites are numbered by element in the order of the structure's list, and are given only where an element's atoms differ by 0.05 e or more.", "A Bader charge is not an oxidation state: in a salt it's usually smaller, and in an alloy it also counts how the atoms share the space.", "Our own script averages the atoms' charges, and gives any maximum of the density on a bond between two like atoms of a non-metal or metalloid to those atoms.", "Electrons between the atoms, as in an electride, count as an atom's unless the density has a maximum there."], "values": {"mean_charges_e": {"Y": 1.6, "Rh": -1.4, "In": -0.68}, "charges_of_unlike_sites_e": {"In1": -1.32, "In2": -0.26}, "mean_basin_volumes_Å3": {"Y": 17.5, "Rh": 24.6, "In": 27.7}}, "structure": {"cell": {"a": 7.434, "c": 4.502}, "sites": [["Y", "3f", 0.394, 0, 0], ["Rh", "1a", 0, 0, 0], ["In", "2d", "1/3", "2/3", 0.5], ["In", "3g", 0.7633, 0, 0.5]], "relaxed_in": "r²SCAN", "starting_structure": "a guess, made by putting other elements into another crystal's structure, and relaxing or resizing it with learned potentials"}, "ground_state": {"method": "r²SCAN", "program": "our DFT code", "energy_above_hull_meV_per_atom": 0, "magnetic_order": "none"}, "run_times": {"this_property": ["Our DFT code, r²SCAN single point with Bader charges (9 atoms, 539 k-points): 33 s on 4 vCPUs (AMD EPYC)."]}}